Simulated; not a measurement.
{"material": "amorphous Ge₁₃Ga₉Te₇₈", "family": "chalcogenide glasses", "design": {"Ge": 13, "As": 0, "Sb": 0, "Si": 0, "Ga": 9, "chalcogens": {"Te": 100}}, "nominal_atomic_percent": {"Ge": 13, "Ga": 9, "Te": 78.0}, "method": "One small cell of this glass, which a learned potential quenched from the melt. r²SCAN-D3 in the DFT code relaxed the atoms without spin, in a cell whose volume the potential had set, and HSE06 was run on the result. A gap lies between a cell's highest filled and lowest empty levels at Γ. The gap without tail states leaves about four orbitals per hundred atoms out of each band. The formation energy is from the elements' crystals, with no correction. The quench is many orders of magnitude faster than any real melt's, and the glass has no hydrogen or pores, so a deposited film may be denser or lighter. This composition may crystallise or unmix when it is really melted. In tests r²SCAN-D3 lowered the potential's resting cells by 20 to 75 meV/atom, so the potential's structures are approximate.", "check_against_measurements": "None of these values has been checked against measurements.", "atoms_in_the_cell": {"Ga": 6, "Ge": 11, "Te": 62}, "shows_crystalline_order": false, "formation_energy_ev_per_atom": 0.003, "r2scan_gap_ev": 0.782, "r2scan_gap_without_tail_states_ev": 1.081, "hse06_gap_ev": 1.081, "hse06_gap_without_tail_states_ev": 1.44, "relaxation": {"converged": true, "steps": 22, "energy_change_ev": -3.882, "largest_force_left_ev_per_angstrom": 0.048}, "structure_from_the_learned_potential": {"cubic_cell_side_angstrom": 14.101, "positions_angstrom": {"Ga": [[13.257, 4.861, 9.109], [5.263, 14.026, 3.334], [12.566, 12.867, 8.356], [10.502, 1.246, 6.925], [2.051, 12.859, 1.876], [5.353, 0.601, 10.616]], "Ge": [[11.449, 7.921, 13.07], [6.256, 11.458, 8.806], [8.331, 2.318, 1.368], [2.0, 11.282, 9.426], [5.049, 7.338, 3.302], [13.27, 6.277, 5.635], [12.901, 5.996, 1.688], [6.545, 10.67, 4.813], [13.947, 4.909, 12.309], [6.412, 7.755, 7.182], [8.286, 9.935, 11.816]], "Te": [[4.448, 11.885, 2.017], [3.863, 8.416, 7.258], [10.769, 4.922, 8.299], [0.222, 11.168, 1.091], [1.385, 6.443, 1.581], [13.905, 10.625, 8.213], [7.897, 10.005, 7.066], [7.902, 3.771, 11.771], [5.119, 3.641, 4.735], [4.137, 12.868, 12.114], [12.628, 12.258, 3.316], [8.575, 2.369, 5.529], [7.438, 11.995, 13.213], [0.241, 0.641, 7.741], [9.965, 1.426, 3.222], [11.983, 10.409, 12.101], [9.111, 8.038, 4.048], [3.399, 1.223, 4.678], [4.203, 3.958, 8.614], [12.833, 1.954, 5.886], [4.307, 9.018, 0.241], [2.144, 0.974, 0.462], [0.886, 5.084, 7.177], [10.194, 10.051, 10.03], [9.332, 1.768, 13.089], [5.358, 2.816, 12.11], [3.871, 12.147, 7.712], [3.223, 5.595, 4.515], [2.674, 8.896, 10.385], [12.358, 9.878, 5.165], [11.322, 7.385, 6.99], [10.565, 12.759, 6.682], [13.557, 6.95, 10.741], [0.291, 2.3, 1.997], [9.999, 11.252, 2.508], [8.34, 4.943, 1.597], [7.101, 6.289, 5.005], [5.378, 6.854, 12.927], [6.95, 3.96, 8.139], [10.487, 1.888, 9.494], [7.51, 13.634, 9.581], [5.927, 1.355, 1.239], [1.882, 9.537, 13.062], [8.752, 7.87, 13.306], [14.044, 2.912, 10.687], [3.908, 1.204, 8.464], [7.087, 6.476, 9.361], [5.992, 9.528, 10.616], [11.812, 4.673, 13.81], [7.254, 9.462, 2.484], [4.021, 9.75, 4.778], [2.166, 4.983, 13.493], [11.522, 13.651, 10.644], [5.596, 5.239, 1.162], [12.179, 4.709, 3.848], [11.853, 8.348, 1.591], [7.083, 13.216, 4.958], [12.287, 0.656, 1.247], [0.44, 8.278, 4.508], [1.343, 13.256, 4.38], [9.832, 12.845, 0.257], [1.565, 13.175, 11.16]]}}, "structure_relaxed_by_dft": {"cubic_cell_side_angstrom": 14.101, "positions_angstrom": {"Ga": [[13.042, 4.936, 9.42], [5.26, 0.052, 3.242], [12.682, 12.624, 7.862], [10.559, 1.051, 6.498], [2.044, 12.712, 1.77], [5.201, 0.51, 10.441]], "Ge": [[11.555, 8.276, 13.029], [6.229, 11.534, 8.72], [8.343, 2.399, 1.199], [1.752, 11.28, 9.866], [5.082, 7.579, 3.179], [13.007, 6.597, 5.899], [12.88, 5.879, 2.015], [6.319, 10.905, 4.665], [14.084, 4.939, 12.734], [6.287, 7.877, 7.284], [8.516, 10.042, 11.652]], "Te": [[4.49, 11.82, 2.2], [3.772, 8.461, 7.401], [10.742, 4.651, 8.222], [0.278, 10.901, 1.118], [1.38, 6.374, 2.175], [13.899, 10.406, 8.398], [7.703, 10.101, 6.904], [7.683, 3.873, 11.791], [5.08, 3.488, 3.715], [4.194, 12.872, 12.186], [12.619, 12.542, 2.736], [8.539, 2.168, 5.22], [7.26, 11.518, 13.4], [0.376, 0.057, 6.554], [10.157, 1.58, 2.926], [12.064, 10.798, 12.535], [9.142, 8.03, 4.709], [3.208, 1.342, 4.245], [4.388, 4.068, 8.293], [12.848, 2.024, 5.527], [4.5, 9.046, 0.149], [2.199, 0.83, 0.402], [0.624, 5.625, 7.583], [10.553, 10.712, 10.229], [9.133, 1.814, 12.838], [5.091, 2.957, 11.499], [3.653, 12.105, 8.028], [3.922, 5.202, 5.592], [2.624, 8.957, 10.685], [12.369, 10.353, 4.963], [10.973, 7.481, 7.28], [10.492, 12.534, 6.516], [13.301, 7.038, 11.338], [0.194, 1.636, 2.111], [10.191, 11.19, 2.551], [8.366, 5.011, 1.544], [6.742, 6.35, 5.166], [5.598, 6.96, 12.818], [7.116, 4.092, 8.03], [10.416, 1.686, 9.118], [7.487, 13.609, 9.553], [5.894, 1.493, 1.122], [1.879, 8.779, 13.35], [9.018, 7.719, 12.734], [0.251, 3.204, 10.885], [3.833, 0.797, 8.223], [7.271, 6.586, 9.3], [6.232, 9.564, 10.481], [12.05, 4.305, 0.134], [7.339, 9.237, 2.756], [3.903, 9.774, 4.883], [2.147, 4.743, 0.033], [12.705, 0.289, 9.813], [5.672, 5.371, 1.102], [11.798, 4.964, 4.209], [11.817, 8.19, 1.533], [7.082, 13.442, 4.965], [12.198, 0.492, 0.66], [0.244, 8.379, 4.545], [1.829, 12.767, 4.519], [8.898, 13.035, 0.867], [1.483, 13.111, 11.685]]}}, "run_times": ["a learned potential's quench at 0.5 K/ps in LAMMPS, 4 melts to a run, 4 runs (400 atoms): 4,289 to 4,392 s each on 4 vCPUs (Intel Xeon).", "a learned potential's quench of 6 small cells in LAMMPS (81 atoms): 210 s on 4 vCPUs (AMD EPYC).", "r²SCAN-D3 relaxation, 6 runs (79 to 81 atoms): 322 to 779 s each on 16 vCPUs (AMD EPYC, Intel Xeon).", "r²SCAN-D3 single point, 6 runs (79 to 81 atoms): 10 to 23 s each on 16 vCPUs (AMD EPYC, Intel Xeon).", "HSE06 single point, 6 runs (79 to 81 atoms): 27 to 74 s each on 16 vCPUs (AMD EPYC, Intel Xeon)."]}